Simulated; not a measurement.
{"material": "Pa-3 PdAs₂(111) on P6₃/mmc WS₂(0001)", "family": "metals on semiconductors and insulators", "design": {"substrate": "WS2", "film": "PdAs2", "fit": 1}, "method": "One abrupt interface between two stoichiometric slabs in vacuum, at 0 K, with the film strained to the substrate. Indices are on the axes of each space group's standard setting. Each crystal was relaxed beforehand in r²SCAN+rVV10 in VASP. The learned potential PET-MAD ranked its faces and endings, and with D3 chose the arrangement, and but for magnetic metals and some other magnets set the film's thinning and inner displacements and each slab's far face, which DFT holds as they are. r²SCAN+rVV10 in our DFT code (PAW, 480 eV, dipole correction) relaxed up to 6 Å on each side of the interface, and the same atoms of each slab alone, for up to three pairs of endings. The values are those of the pair with the highest work of separation less the cost of its two cuts, which is the potential's less what the bare slabs gain in DFT. Band edges are those of the unstrained bulk crystals in HSE06, plus any spin–orbit shift from r²SCAN in VASP, lined up by the atoms' potentials in each slab's middle, and followed to the interface along any field there.", "check_against_measurements": {"summary": "The barriers were compared with published measurements on 249 pairs, whatever face was measured and with a pair's two barriers related by its measured gap, and were 0.45 eV off for electrons and 0.53 for holes (root mean square), with the largest misses on wide gaps. Their differences between two substrates under one metal beat predicting none, though for electrons only narrowly without the gaps of over 5 eV, but those between two metals on one substrate didn't: they were 0.44 eV off against 0.38, though 70% of those measured at 0.2 eV or more had the right sign. The works were compared with those of 62 pairs, mostly from liquid drops on ceramics or glass and then raised by 28% (the median by which the solid metals' calculated surface energies exceed their liquids' measured surface tensions), and were 0.76 J/m² too high on average, most of all on nitrides, SiC and diamond, and their differences were worse than predicting none (1.04 against 0.54 J/m²). The dipole is unchecked. Where two metals' barriers were calculated to differ by 0.65 eV or more, the measured difference was typically a third of that, so a ranking of metals is the calculation's, and may not hold in real contacts. The 25 electron barriers that were calculated at 0.6 eV or less, with 1.5 eV or more for holes, were 0.5 eV too low on average. About a fifth of the library was added after this comparison: most of its magnets, ordered alloys and semimetals, every crystal of over 24 atoms, and those with Pr, Nd or a noble gas. Eleven electron barriers with those metals, seven of them Cr's, were then 0.77 eV off, or 0.43 without Cr on BN, which was 2.2 eV too low. Three more were stopped unfinished.", "properties": {"electron barrier": {"bar": "missed, with an error in a change of substrate of 0.63 eV, against a bar of 0.40 and 1.31 for predicting no change", "least_change_taken_as_resolved": "0.65 eV"}, "hole barrier": {"bar": "missed, with an error in a change of substrate of 0.80 eV, against a bar of 0.40 and 1.71 for predicting no change", "least_change_taken_as_resolved": "0.8 eV"}}, "failed": {"a barrier's change between two metals on one substrate": "an error of 0.44 eV, against a bar of 0.40 and 0.38 for predicting no change", "work of separation": "an error in a change of 1.04 J/m², against a bar of 0.45 and 0.54 for predicting no change"}}, "known_limit": "Against measurements of liquid metals on crystals with a gap, this method's works of separation did worse than predicting no change. They are those of ideal, clean faces, and can be many times the measured ones, above all on diamond, SiC and nitrides.", "warnings": ["Nothing tests how far the two crystals would react in time, or whether this interface could be grown. Other faces, endings or oxygen contents can give very different values."], "substrate": {"formula": "WS2", "space_group": "P6_3/mmc", "lattice_lengths_A": [3.167, 3.167, 12.419], "face": "(0001)", "cells_in_the_ending": 1, "outer_planes_before_relaxing": "S, W at 1.6 Å", "on_the_relaxed_bare_face": "each element's outermost atom lies at a depth of 0.0 Å for S and 1.6 Å for W", "hse06_gap_eV": 1.5, "r2scan_rvv10_gap_without_spin_orbit_coupling_eV": 1.11, "spin_orbit_coupling_included": true, "bare_ionisation_energy_eV": 5.46, "bare_electron_affinity_eV": 3.95}, "film": {"formula": "PdAs2", "space_group": "Pa-3", "lattice_lengths_A": [6.01, 6.01, 6.01], "face": "(111)", "cells_in_the_ending": 1, "outer_planes_before_relaxing": "As, Pd₄ at 0.5 Å, As at 1.0 Å, As₃ at 1.9 Å", "on_the_relaxed_bare_face": "each element's outermost atom lies at a depth of 0.0 Å for As and 0.6 Å for Pd", "note": "The lattice lengths are the unstrained crystal's, and the bare levels the strained film's.", "bare_work_function_eV": 4.5}, "fit": "1 cell of PdAs₂(111) on 7 of WS₂(0001), with [1-10] along [5-4-10], in 60.8 Å² and 132 atoms; the film is strained by −1.4% and −1.4% in the plane and +1.5% along its normal", "values": {"electron_barrier_eV": 0.4, "hole_barrier_eV": 1.11, "work_of_separation_J_per_m2": 0.59, "shortest_distance_across_A": 2.28, "interface_dipole_eV": 0.15}, "standard_errors": {}, "definitions": {"electron_barrier_eV": "The substrate's conduction edge less the Fermi level.", "hole_barrier_eV": "The Fermi level less the substrate's valence edge.", "work_of_separation_J_per_m2": "The energy to part the interface into two relaxed slabs, with the film still strained.", "shortest_distance_across_A": "The shortest distance between an atom of the substrate and one of the film.", "interface_dipole_eV": "How far joining raises the film's levels against the substrate's, from where a common vacuum level puts them."}, "search": ["the learned potential PET-MAD, with D3's dispersion, relaxed 96 placings of 3 pairs of endings, and has a work of separation of 1.03 J/m² for this one", "WS₂ ends, before relaxing and in one cell of its face, in S, W at 1.6 Å", "PdAs₂ ends, before relaxing and in one cell of its face, in As, Pd₄ at 0.5 Å, As at 1.0 Å, As₃ at 1.9 Å"], "other_endings": ["in the same DFT with PdAs₂ ending in As₃, As₃ at 0.8 Å, As at 1.6 Å, Pd₄ at 2.1 Å, which ranks 0.27 J/m² behind: electron barrier 0.97 eV, hole barrier 0.53 eV, dipole +0.04 eV and work of separation 0.32 J/m², with a bare work function of 4.97 eV for PdAs₂ and As–S nearest across (its joined cell's furthest atom, of As, moved 0.94 Å)", "in the same DFT with PdAs₂ ending in As₃, As at 0.8 Å, Pd₄ at 1.3 Å, As at 1.9 Å, which ranks 0.31 J/m² behind: electron barrier 0.88 eV, hole barrier 0.62 eV, dipole +0.05 eV and work of separation 0.39 J/m², with a bare work function of 4.88 eV for PdAs₂ and As–S nearest across (its joined cell's furthest atom, of As, moved 1.11 Å)"], "bonding": "shortest distance across 2.28 Å (As–S, the film's atom first); contacts within 1.17 times their covalent radii and 0.7 Å of both atoms' shortest: As–S 1.6 per nm² at 2.28 Å, Pd–S 4.9 per nm² at 2.55–2.59 Å", "structure": {"cell_A": [[-1.584, 8.229, 0.0], [-6.335, -5.486, 0.0], [0.0, 0.0, 50.4]], "symbols": "S W S S W S S W S S W S S W S S W S S W S S W S S W S S W S S W S S W S S W S S W S S W S S W S S W S S W S S W S S W S S W S S W S S W S S W S S W S S W S S W S S W S As As As As As As As Pd Pd Pd Pd As As As As As As As As Pd Pd Pd Pd As As As As As As As As Pd Pd Pd Pd As As As As As As As As Pd Pd Pd Pd As", "substrate_atoms": 84, "positions_from_the_learned_potential_A": [[-3.17, -1.83, 6.81], [-4.75, -0.92, 8.37], [-3.17, -1.83, 9.93], [-4.75, -0.91, 12.98], [-3.17, -1.83, 14.54], [-4.75, -0.91, 16.11], [-3.17, -1.83, 19.19], [-4.75, -0.91, 20.75], [-3.17, -1.83, 22.32], [-4.76, -0.92, 25.38], [-3.17, -1.83, 26.96], [-4.73, -0.88, 28.52], [-4.75, 0.91, 6.81], [-6.34, 1.83, 8.37], [-4.75, 0.91, 9.93], [-6.33, 1.83, 12.98], [-4.75, 0.91, 14.54], [-6.33, 1.83, 16.11], [-4.75, 0.91, 19.19], [-6.33, 1.83, 20.75], [-4.75, 0.91, 22.32], [-6.36, 1.85, 25.37], [-4.8, 0.92, 26.92], [-6.36, 1.83, 28.52], [-1.58, 0.91, 6.81], [-3.17, 1.83, 8.37], [-1.58, 0.91, 9.93], [-3.17, 1.83, 12.98], [-1.58, 0.91, 14.54], [-3.17, 1.83, 16.11], [-1.58, 0.91, 19.19], [-3.17, 1.83, 20.75], [-1.58, 0.91, 22.32], [-3.18, 1.84, 25.36], [-1.57, 0.9, 26.92], [-3.18, 1.84, 28.35], [-3.17, 3.66, 6.81], [-4.75, 4.57, 8.37], [-3.17, 3.66, 9.93], [-4.75, 4.57, 12.98], [-3.17, 3.66, 14.54], [-4.75, 4.57, 16.11], [-3.17, 3.66, 19.19], [-4.75, 4.57, 20.75], [-3.17, 3.66, 22.32], [-4.78, 4.58, 25.38], [-3.17, 3.7, 26.92], [-4.76, 4.54, 28.52], [-6.33, 3.66, 6.81], [-6.34, -3.66, 8.37], [-6.33, 3.66, 9.93], [-6.33, -3.66, 12.98], [-6.33, 3.66, 14.54], [-6.33, -3.66, 16.11], [-6.33, 3.66, 19.19], [-6.33, -3.66, 20.75], [-6.33, 3.66, 22.32], [-6.34, -3.63, 25.38], [-6.36, 3.67, 26.96], [-6.38, -3.63, 28.52], [-6.33, -1.83, 6.81], [-1.58, 4.57, 8.37], [-6.33, -1.83, 9.93], [-1.58, 4.57, 12.98], [-6.33, -1.83, 14.54], [-1.58, 4.57, 16.11], [-6.33, -1.83, 19.19], [-1.58, 4.57, 20.75], [-6.33, -1.83, 22.32], [-1.58, 4.59, 25.37], [-6.34, -1.81, 26.96], [-1.6, 4.6, 28.52], [-1.58, 6.4, 6.81], [-1.58, -0.92, 8.37], [-1.58, 6.4, 9.93], [-1.58, -0.91, 12.98], [-1.58, 6.4, 14.54], [-1.58, -0.91, 16.11], [-1.58, 6.4, 19.19], [-1.58, -0.91, 20.75], [-1.58, 6.4, 22.32], [-1.6, -0.92, 25.37], [-1.6, 6.41, 26.93], [-1.58, -0.91, 28.52], [-2.44, -1.04, 43.59], [-6.07, 2.64, 43.59], [-1.07, 3.95, 43.59], [-0.46, 0.18, 42.66], [-6.01, 0.32, 42.66], [-3.11, 5.06, 42.66], [-4.78, -2.72, 42.23], [-1.61, 6.42, 41.19], [-4.86, 3.64, 41.48], [-0.81, 2.41, 41.48], [-3.91, -0.49, 41.48], [-3.19, 1.85, 40.92], [-1.1, 4.35, 40.0], [-2.07, -1.21, 40.0], [-6.4, 2.41, 40.0], [-5.19, -0.69, 39.27], [-4.4, 4.85, 39.27], [-6.33, -4.09, 39.27], [-3.19, 1.85, 38.44], [-4.78, -2.72, 37.89], [-1.61, 0.02, 37.89], [-5.57, 1.39, 37.89], [-2.4, 4.14, 37.89], [-1.61, 6.42, 37.34], [-5.89, 3.47, 36.53], [-6.78, -2.11, 36.53], [-3.24, -1.3, 36.53], [-3.66, 3.88, 35.72], [-1.2, 1.24, 35.72], [-4.71, 0.43, 35.72], [-1.61, 6.42, 34.92], [-3.19, 1.85, 34.33], [-6.35, -0.87, 34.38], [-3.97, 5.95, 34.38], [-7.17, 3.22, 34.38], [-4.78, -2.72, 33.83], [-2.7, -0.22, 32.98], [-5.23, 2.46, 32.98], [-1.65, 3.32, 32.98], [-0.44, 0.17, 32.16], [-6.03, 0.3, 32.16], [-3.12, 5.08, 32.16], [-4.78, -2.72, 31.42], [-1.61, 6.43, 30.81], [-4.77, 3.72, 30.9], [-0.78, 2.28, 30.91], [-4.02, -0.46, 30.9], [-3.19, 1.84, 30.64]], "relaxed_positions_A": [[-3.17, -1.83, 6.81], [-4.75, -0.92, 8.37], [-3.17, -1.83, 9.93], [-4.75, -0.91, 12.98], [-3.17, -1.83, 14.54], [-4.75, -0.91, 16.11], [-3.17, -1.83, 19.19], [-4.75, -0.91, 20.75], [-3.17, -1.83, 22.32], [-4.76, -0.93, 25.38], [-3.18, -1.83, 26.97], [-4.74, -0.88, 28.54], [-4.75, 0.91, 6.81], [-6.34, 1.83, 8.37], [-4.75, 0.91, 9.93], [-6.33, 1.83, 12.98], [-4.75, 0.91, 14.54], [-6.33, 1.83, 16.11], [-4.75, 0.91, 19.19], [-6.33, 1.83, 20.75], [-4.75, 0.91, 22.32], [-6.37, 1.86, 25.37], [-4.81, 0.9, 26.92], [-6.36, 1.83, 28.53], [-1.58, 0.91, 6.81], [-3.17, 1.83, 8.37], [-1.58, 0.91, 9.93], [-3.17, 1.83, 12.98], [-1.58, 0.91, 14.54], [-3.17, 1.83, 16.11], [-1.58, 0.91, 19.19], [-3.17, 1.83, 20.75], [-1.58, 0.91, 22.32], [-3.18, 1.83, 25.38], [-1.57, 0.89, 26.92], [-3.18, 1.83, 28.38], [-3.17, 3.66, 6.81], [-4.75, 4.57, 8.37], [-3.17, 3.66, 9.93], [-4.75, 4.57, 12.98], [-3.17, 3.66, 14.54], [-4.75, 4.57, 16.11], [-3.17, 3.66, 19.19], [-4.75, 4.57, 20.75], [-3.17, 3.66, 22.32], [-4.79, 4.58, 25.38], [-3.18, 3.7, 26.92], [-4.75, 4.54, 28.54], [-6.33, 3.66, 6.81], [-6.34, -3.66, 8.37], [-6.33, 3.66, 9.93], [-6.33, -3.66, 12.98], [-6.33, 3.66, 14.54], [-6.33, -3.66, 16.11], [-6.33, 3.66, 19.19], [-6.33, -3.66, 20.75], [-6.33, 3.66, 22.32], [-6.34, -3.64, 25.38], [-6.36, 3.67, 26.97], [-6.39, -3.64, 28.54], [-6.33, -1.83, 6.81], [-1.58, 4.57, 8.37], [-6.33, -1.83, 9.93], [-1.58, 4.57, 12.98], [-6.33, -1.83, 14.54], [-1.58, 4.57, 16.11], [-6.33, -1.83, 19.19], [-1.58, 4.57, 20.75], [-6.33, -1.83, 22.32], [-1.57, 4.58, 25.37], [-6.34, -1.82, 26.97], [-1.6, 4.59, 28.53], [-1.58, 6.4, 6.81], [-1.58, -0.92, 8.37], [-1.58, 6.4, 9.93], [-1.58, -0.91, 12.98], [-1.58, 6.4, 14.54], [-1.58, -0.91, 16.11], [-1.58, 6.4, 19.19], [-1.58, -0.91, 20.75], [-1.58, 6.4, 22.32], [-1.61, -0.93, 25.37], [-1.61, 6.41, 26.94], [-1.59, -0.92, 28.54], [-2.43, -1.04, 43.63], [-6.05, 2.64, 43.64], [-1.05, 3.95, 43.63], [-0.44, 0.18, 42.71], [-6.0, 0.32, 42.7], [-3.1, 5.06, 42.71], [-4.76, -2.72, 42.28], [-1.59, 6.42, 41.23], [-4.85, 3.64, 41.52], [-0.8, 2.41, 41.52], [-3.89, -0.49, 41.52], [-3.18, 1.85, 40.96], [-1.09, 4.35, 40.04], [-2.06, -1.21, 40.04], [-6.39, 2.41, 40.04], [-5.17, -0.69, 39.32], [-4.38, 4.85, 39.32], [-6.32, -4.09, 39.32], [-3.18, 1.85, 38.48], [-4.76, -2.72, 37.93], [-1.6, 0.02, 37.93], [-5.56, 1.39, 37.93], [-2.39, 4.14, 37.93], [-1.6, 6.42, 37.38], [-5.88, 3.47, 36.57], [-6.76, -2.1, 36.57], [-3.23, -1.3, 36.57], [-3.65, 3.87, 35.78], [-1.19, 1.24, 35.77], [-4.7, 0.43, 35.78], [-1.59, 6.43, 34.97], [-3.19, 1.85, 34.38], [-6.34, -0.86, 34.43], [-3.95, 5.94, 34.42], [-7.17, 3.22, 34.42], [-4.76, -2.72, 33.9], [-2.67, -0.23, 33.04], [-5.24, 2.43, 33.03], [-1.65, 3.35, 33.05], [-0.43, 0.19, 32.2], [-6.01, 0.28, 32.2], [-3.13, 5.08, 32.2], [-4.77, -2.72, 31.5], [-1.6, 6.44, 30.9], [-4.79, 3.71, 30.95], [-0.78, 2.31, 30.98], [-3.99, -0.46, 30.96], [-3.19, 1.86, 30.65]], "largest_force_eV_per_A": 0.027}, "run_times": ["structure search with the learned potential PET-MAD and D3 (132 atoms): 336 s on 16 vCPUs (AMD EPYC).", "r²SCAN+rVV10 potentials and edges of a bulk crystal in our DFT code (6 atoms): 7 s on 16 vCPUs (AMD EPYC).", "HSE06 band edges of a bulk crystal in our DFT code (6 atoms): 10 s on 16 vCPUs (AMD EPYC).", "r²SCAN+rVV10 relaxation of a slab in our DFT code, 7 runs (48 to 132 atoms): 23 to 325 s each on 16 vCPUs (AMD EPYC, Intel Xeon).", "r²SCAN+rVV10 single point of a slab in our DFT code, 3 runs (132 atoms): 403 to 696 s each on 60 vCPUs (Intel Xeon).", "r²SCAN+rVV10 single point of a slab in our DFT code, 4 runs (48 to 84 atoms): 79 to 424 s each on 16 vCPUs (AMD EPYC, Intel Xeon)."]}